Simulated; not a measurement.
{"film": "amorphous Ga–Zn oxide (Ga:Zn = 2:1)", "defect": "one F in place of an O", "series": "F atoms in place of O in amorphous Ga–Zn oxide (Ga:Zn = 2:1), from site to site", "method": "Plane-wave PAW DFT in our DFT code, at the one k-point (¼, ¼, ¼) and at the film's own fixed lattice. r²SCAN found the structures, with the middle of a smooth cutoff at 330 eV in the searches and then at 540 eV. HSE06, DD-PBE0 and HISS are single points at those structures, at 510 eV. DD-PBE0 has 1/ε∞ = 0.313 of exact exchange, by the film's calculated ε∞, and HISS is a double range-separated hybrid. An even number of electrons was relaxed without spin, and then tested for a lower magnetic state in r²SCAN, but not in the hybrids. \"HSE06, relaxed\" is no single point, but has each structure converged again in HSE06. At each charge DFT relaxed starting structures about the site. Where a first round of those gave a form of the wanted sort, with an even number of electrons, a learned potential proposed more. The lowest form of that sort was taken, which needn't be the lowest in the cell. Where hops were searched, it then settled, step by step, into any lower minimum that it reaches with its charge kept, either over less than 0.2 eV or, if that minimum is no hop away, by a way no higher than its lowest hop. The film wasn't annealed about it. At +1 it's the ion F⁻ at the chosen O's site, or within 2.5 Å of it. At −1, r²SCAN searched for a form that traps two further electrons on metals, of which one lies within 4.2 Å of that site or of the ion. Where there is none, or the level (+1/−1) lies over the conduction edge, it's a shallow donor as far as this search shows, and any such trap is at most metastable. Its starts had the ion at or beside its site, so that form and level are for an ion that has had no time to diffuse away. Parting into a neutral vacancy and a distant ion is often lower, and is estimated apart, where both were calculated. That adds the vacancy's formation energy to that of the added ion that is its cell's lowest in r²SCAN, with no interaction or barrier. Charge 0 wasn't searched, since all three traps of one electron that we tested gave it to the band in a larger cell. A hop moves the defect by over 1.5 Å, or changes which anions are bonded to each other. It keeps its charge all the way, and in r²SCAN has a barrier back of at least 0.15 eV. Ways on which the charge leaves for a band weren't aimed at, and don't count. A move of under 2.5 Å counts only if the ion both loses a metal and gains one. Changing places with an O was hardly searched. A hop may only cross the void that it's in, and leaving that can take several times as much, so the lowest doesn't show how mobile it is. Its hops were aimed at places between the film's atoms. Most leave its own site vacant, though an O may move in. Those by way of a second vacancy, which may be far lower, weren't searched. A hop's barrier is r²SCAN's highest saddle over the start, with no zero-point energy or correction for images. Where it has several, those within 0.1 eV of that one were tested too, and some lower ones, as where its prefactor is large. Its rate adds the waiting time over any of them that lengthens the wait by a quarter or more in some method. An untested one may still be the slowest. A rate is along that one way, and counts no time in any minimum but the start. A hop's end may fall further. A single hop may be undone, so these aren't the activation energies of diffusion. Climbing-image nudged elastic bands (NEBs) ran towards the likeliest neighbouring minima. A saddle was sought at each hump, and any that converged was relaxed down both sides, until saddles, or NEBs with no hump, joined the two ends, or a few rounds had run. The lowest hops found are given, with each sort of end in turn. Rates are from harmonic transition-state theory with quantum modes and no thermal expansion, times Skodje and Truhlar's tunnelling factor for a parabolic barrier. A prefactor is one saddle's rate divided by exp(−barrier/kT), so it includes the zero-point energy, which the barrier leaves out. Every method's rate has r²SCAN's prefactor, in which any other mode within 15 cm⁻¹ of zero counts as 15. The modes are the whole cell's, at the lower cutoff. Structures and charges are r²SCAN's. A way that was still unjoined after a few rounds of NEBs was dropped, unless those put it under every joined hop, in which case more were run. In, Ga and Zn count as bonded to O, F or N within 2.65, 2.35 and 2.5 Å, and to Cl within 0.35 more. Two anions are bonded within 2.1 Å, or 2.3 with Cl. A metal's count of O leaves out an added O₂. Its bond to O is broken or made if it passes that length by 0.15 Å on both sides.", "film's_making": "The film is modelled by 8 cubic, periodic and stoichiometric cells of 168 atoms, with no surface and no hydrogen of their own. A learned potential cooled each from a melt, at 10 K/ps from 1,900 to 700 K, at no pressure. r²SCAN relaxed the cells to zero pressure, though a cube keeps a shear stress of about 1 GPa, and aged them: it put a vacancy (neutral, and +2) or a proton at each O, or a hydride beside each metal atom, relaxed, undid that and relaxed again, and kept any form that was over 0.04 eV lower with no O–O or metal–metal bond. A wider search can still find lower ones. A sputtered or ALD film isn't made so, and its structure may differ.", "known_errors": "At 14 sites of seven such defects in two compositions, r²SCAN's search was repeated with about twice the starts and paths. Two, of F and Cl in an O's place, found lower starts and hadn't ended. Of the others' 14 lowest barriers, eight stayed within 0.05 eV, and six fell, by 3 to 23%, so a lower hop is often missed. Converged again in cells four times as large, in r²SCAN at the lower cutoff, 13 barriers moved by 0.06 eV (root mean square; 4% of their mean), and one of them by about 20%. Another, which moves 26 atoms, didn't converge there. At the same structures, 94 r²SCAN barriers, none of them O₂'s, differed in VASP by 0.05 eV (root mean square; 4% of their mean), and the oxide ion's by 9%. Against the RPA at the same structures, 131 barriers of F, Cl, N₂ and the oxide ion differed by 8% in r²SCAN, 4% in HSE06, 5% in DD-PBE0 and 14% in HISS (root mean squares, over their mean of 1.3 eV). These defects' prefactors weren't tested, and nor was the harmonic approximation.", "lab_check": "We know of no measured barrier or rate that is surely this defect's, so these values are unchecked.", "cell": {"atoms": "Ga48 Zn24 O96", "side_Å": 12.94, "film's_density_g/cm³": 5.08}, "site": "cell 8, site 138 (Ga2Zn2), an O that was chosen at random, apart from its cell's others", "charges": [{"charge": "+1", "start": {"it_is": "a fluoride ion", "its_anions": [{"atom": "F", "its_metals_(and_how_many_O_each_has)": "Zn at 1.95 Å (4 O), Ga at 1.99 Å (4 O), Zn at 2.27 Å (4 O)", "Bader_charge_e": -0.8}]}, "search": "18 relaxations at neighbouring places, 11 NEBs and 13 saddles, some of which may be the same", "hops": [{"hop": "F moves to another place", "its_move_Å": 3.58, "its_metals": {"kept": "none", "lost": "GaZn2", "gained": "Ga2"}, "from_its_site_at_the_start_and_the_end_Å": [0.5, 3.3], "an_O_ends_within_1_Å_of_where_it_was": false, "saddles_on_the_way": 2, "film's_change": {"furthest_move": "F by 3.58 Å", "move_over_0.5_Å": "1 F and 3 O", "bonds_broken": "1 Ga–O", "bonds_made": "1 Ga–O and 1 Zn–O"}, "saddle": {"its_unstable_mode_moves_most": "F", "its_anions": [{"atom": "F", "its_metals_(and_how_many_O_each_has)": "Ga at 1.92 Å (4 O), Ga at 2.25 Å (4 O), Zn at 2.37 Å (4 O)", "Bader_charge_e": -0.81}], "atoms_within_3.5_Å_of_the_moving_F_xyz": "F 0.00 0.00 0.00; Ga 0.83 0.62 -1.62; Ga 0.55 -0.30 2.16; Zn -1.16 2.04 0.34; O -0.78 1.06 2.10; O 0.73 -1.97 1.37; O 2.09 -0.83 -1.13; O -0.25 2.11 -1.36; Ga 1.37 -2.28 -0.30; O 0.00 -0.31 -2.94; Zn -2.67 0.15 1.75; O -2.51 -1.70 1.28; O -2.84 -1.09 -1.57; O -3.20 1.24 0.16; Zn -1.00 -2.60 2.03", "imaginary_wavenumber_cm⁻¹": 89}, "end": {"it_is": "a fluoride ion", "its_anions": [{"atom": "F", "its_metals_(and_how_many_O_each_has)": "Ga at 2.00 Å (4 O), Ga at 2.01 Å (4 O)", "Bader_charge_e": -0.81}]}, "end_over_the_start_eV": {"r²SCAN": 0.95, "HSE06": 1.01, "DD-PBE0": 1.06, "HISS": 1.16, "HSE06, relaxed": 1.02}, "barrier_eV": {"r²SCAN": 1.6, "HSE06": 1.66, "DD-PBE0": 1.72, "HISS": 1.82, "HSE06, relaxed": 1.67}, "barrier's_range_across_methods": {"eV": 0.23, "percent_of_their_mean": 13}, "zero-point_change_eV": -0.02, "rates": {"100 °C": {"prefactor_THz": 2.2, "log10_of_the_rate_per_second": {"r²SCAN": -9.2, "HSE06": -10.1, "DD-PBE0": -10.9, "HISS": -12.3, "HSE06, relaxed": -10.2}, "range_in_decades": 3.1}, "250 °C": {"prefactor_THz": 2.0, "log10_of_the_rate_per_second": {"r²SCAN": -3.1, "HSE06": -3.7, "DD-PBE0": -4.2, "HISS": -5.3, "HSE06, relaxed": -3.8}, "range_in_decades": 2.2}, "400 °C": {"prefactor_THz": 1.9, "log10_of_the_rate_per_second": {"r²SCAN": 0.3, "HSE06": -0.2, "DD-PBE0": -0.6, "HISS": -1.4, "HSE06, relaxed": -0.2}, "range_in_decades": 1.7}}}], "barriers_of_the_other_hops_that_were_found,_in_r²SCAN_at_the_lower_cutoff_eV": [1.84, 1.9, 2.1, 2.25, 2.87], "notes": ["r²SCAN's search also met a minimum 0.12 eV under the start, with the defect 3.0 Å away and 3 of the atoms moved by over 0.5 Å."]}], "note_on_the_runs": "A run of rough relaxations has up to four, with the time of all and the steps of the longest.", "run_times": ["rough r²SCAN relaxations of a search, in our DFT code, 5 runs (168 atoms): 298 to 1,365 s each on 4 vCPUs (AMD EPYC, Intel Xeon).", "rough r²SCAN bands, with their saddles and descents, in our DFT code, 11 runs (168 atoms): 510 to 3,154 s each on 4 vCPUs (AMD EPYC, AMD EPYC 9755, Intel Xeon).", "r²SCAN saddle search and single point, in our DFT code (168 atoms): 367 s on 8 vCPUs (AMD EPYC 9755).", "single points in HSE06, DD-PBE0, HISS, with the search for lower states, in our DFT code, 2 runs (168 atoms): 38 to 42 s each on one H100.", "HSE06 saddle search and single point, in our DFT code (168 atoms): 27 s on one H100.", "r²SCAN relaxation and single point, in our DFT code (168 atoms): 311 s on 8 vCPUs (AMD EPYC 9755).", "HSE06 relaxation and single point, in our DFT code (168 atoms): 36 s on one H100.", "the whole cell's rough r²SCAN force constants, by finite differences, in our DFT code, 2 runs (168 atoms): 207 s each on one H100."]}